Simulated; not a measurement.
{"material": "I4/mcm Fe₂B(101) on I4/mcm BaTe₂(112)", "family": "metals on semiconductors and insulators", "design": {"substrate": "BaTe2", "film": "Fe2B", "fit": 1}, "method": "One abrupt interface between two stoichiometric slabs in vacuum, at 0 K, with the film strained to the substrate. Indices are on the axes of each space group's standard setting. Each crystal was relaxed beforehand in r²SCAN+rVV10 in VASP. The learned potential PET-MAD ranked its faces and endings, and with D3 chose the arrangement, and but for magnetic metals and some other magnets set the film's thinning and inner displacements and each slab's far face, which DFT holds as they are. r²SCAN+rVV10 in our DFT code (PAW, 480 eV, dipole correction) relaxed up to 6 Å on each side of the interface, and the same atoms of each slab alone, for up to three pairs of endings. The values are those of the pair with the highest work of separation less the cost of its two cuts, which is the potential's less what the bare slabs gain in DFT. Band edges are those of the unstrained bulk crystals in HSE06, plus any spin–orbit shift from r²SCAN in VASP, lined up by the atoms' potentials in each slab's middle, and followed to the interface along any field there.", "check_against_measurements": {"summary": "The barriers were compared with published measurements on 249 pairs, whatever face was measured and with a pair's two barriers related by its measured gap, and were 0.45 eV off for electrons and 0.53 for holes (root mean square), with the largest misses on wide gaps. Their differences between two substrates under one metal beat predicting none, though for electrons only narrowly without the gaps of over 5 eV, but those between two metals on one substrate didn't: they were 0.44 eV off against 0.38, though 70% of those measured at 0.2 eV or more had the right sign. The works were compared with those of 62 pairs, mostly from liquid drops on ceramics or glass and then raised by 28% (the median by which the solid metals' calculated surface energies exceed their liquids' measured surface tensions), and were 0.76 J/m² too high on average, most of all on nitrides, SiC and diamond, and their differences were worse than predicting none (1.04 against 0.54 J/m²). The dipole is unchecked. Where two metals' barriers were calculated to differ by 0.65 eV or more, the measured difference was typically a third of that, so a ranking of metals is the calculation's, and may not hold in real contacts. The 25 electron barriers that were calculated at 0.6 eV or less, with 1.5 eV or more for holes, were 0.5 eV too low on average. About a fifth of the library was added after this comparison: most of its magnets, ordered alloys and semimetals, every crystal of over 24 atoms, and those with Pr, Nd or a noble gas. Eleven electron barriers with those metals, seven of them Cr's, were then 0.77 eV off, or 0.43 without Cr on BN, which was 2.2 eV too low. Three more were stopped unfinished.", "properties": {"electron barrier": {"bar": "missed, with an error in a change of substrate of 0.63 eV, against a bar of 0.40 and 1.31 for predicting no change", "least_change_taken_as_resolved": "0.65 eV"}, "hole barrier": {"bar": "missed, with an error in a change of substrate of 0.80 eV, against a bar of 0.40 and 1.71 for predicting no change", "least_change_taken_as_resolved": "0.8 eV"}}, "failed": {"a barrier's change between two metals on one substrate": "an error of 0.44 eV, against a bar of 0.40 and 0.38 for predicting no change", "work of separation": "an error in a change of 1.04 J/m², against a bar of 0.45 and 0.54 for predicting no change"}}, "known_limit": "Against measurements of liquid metals on crystals with a gap, this method's works of separation did worse than predicting no change. They are those of ideal, clean faces, and can be many times the measured ones, above all on diamond, SiC and nitrides.", "warnings": ["Nothing tests how far the two crystals would react in time, or whether this interface could be grown. Other faces, endings or oxygen contents can give very different values."], "caution": "Some of these results are doubtful; see the notes after them.", "substrate": {"formula": "BaTe2", "space_group": "I4/mcm", "lattice_lengths_A": [7.206, 7.206, 8.941], "face": "(112)", "cells_in_the_ending": 1, "outer_planes_before_relaxing": "Te, Ba₂Te₂ at 0.9 Å, Te at 1.8 Å", "on_the_relaxed_bare_face": "each element's outermost atom lies at a depth of 0.0 Å for Te and 1.0 Å for Ba", "hse06_gap_eV": 1.08, "r2scan_rvv10_gap_without_spin_orbit_coupling_eV": 0.75, "spin_orbit_coupling_included": true, "bare_ionisation_energy_eV": 4.09, "bare_electron_affinity_eV": 3.01}, "film": {"formula": "Fe2B", "space_group": "I4/mcm", "lattice_lengths_A": [5.081, 5.081, 4.226], "face": "(101)", "cells_in_the_ending": 1, "outer_planes_before_relaxing": "FeB, Fe at 0.5 Å, FeB at 1.8 Å, Fe at 2.2 Å", "on_the_relaxed_bare_face": "each element's outermost atom lies at a depth of 0.0 Å for Fe and 0.4 Å for B", "note": "The lattice lengths are the unstrained crystal's, and the bare levels the strained film's.", "bare_work_function_eV": 4.23}, "fit": "4 cells of Fe₂B(101) on 1 of BaTe₂(112), with [10-1] along [11-1], in 69.1 Å² and 126 atoms; the film is strained by +2.6% and +0.3% in the plane and −1.6% along its normal", "values": {"electron_barrier_eV": 0.54, "hole_barrier_eV": 0.54, "work_of_separation_J_per_m2": 1.44, "shortest_distance_across_A": 2.5, "interface_dipole_eV": 0.68}, "standard_errors": {}, "definitions": {"electron_barrier_eV": "The substrate's conduction edge less the Fermi level.", "hole_barrier_eV": "The Fermi level less the substrate's valence edge.", "work_of_separation_J_per_m2": "The energy to part the interface into two relaxed slabs, with the film still strained.", "shortest_distance_across_A": "The shortest distance between an atom of the substrate and one of the film.", "interface_dipole_eV": "How far joining raises the film's levels against the substrate's, from where a common vacuum level puts them."}, "search": ["the learned potential PET-MAD, with D3's dispersion, relaxed 32 placings, and has a work of separation of 2.18 J/m² for this one", "BaTe₂ ends, before relaxing and in one cell of its face, in Te, Ba₂Te₂ at 0.9 Å, Te at 1.8 Å", "Fe₂B ends, before relaxing and in one cell of its face, in FeB, Fe at 0.5 Å, FeB at 1.8 Å, Fe at 2.2 Å", "the potential has no spin, and was given Cr in place of Fe", "in the search, ferromagnetic Fe₂B kept its bulk's structure throughout"], "other_endings": [], "bonding": "shortest distance across 2.50 Å (B–Te, the film's atom first); contacts within 1.17 times their covalent radii and 0.7 Å of both atoms' shortest: B–Te 2.9 per nm² at 2.50–2.56 Å, Fe–Te 21.7 per nm² at 2.58–3.02 Å, B–Ba 1.4 per nm² at 3.30 Å, Fe–Ba 1.4 per nm² at 3.60 Å", "structure": {"cell_A": [[6.779, 0.0, 0.0], [0.0, 10.191, 0.0], [0.0, 0.0, 48.0]], "symbols": "Te Ba Ba Te Te Te Te Ba Ba Te Te Te Te Ba Ba Te Te Te Te Ba Ba Te Te Te Te Ba Ba Te Te Te Te Ba Ba Te Te Te Te Ba Ba Te Te Te Fe B Fe Fe B Fe Fe B Fe Fe B Fe Fe B Fe Fe B Fe Fe B Fe Fe B Fe Fe B Fe Fe B Fe Fe B Fe Fe B Fe Fe B Fe Fe B Fe Fe B Fe Fe B Fe Fe B Fe Fe B Fe Fe B Fe Fe B Fe Fe B Fe Fe B Fe Fe B Fe Fe B Fe Fe B Fe Fe B Fe Fe B Fe Fe B Fe", "substrate_atoms": 42, "positions_from_the_learned_potential_A": [[5.68, 7.64, 6.93], [1.09, 10.14, 8.0], [1.09, 5.15, 8.0], [4.52, 1.15, 7.86], [4.52, 3.95, 7.86], [3.59, 7.65, 8.76], [1.75, 2.55, 10.31], [4.12, 5.08, 11.25], [4.13, 0.02, 11.25], [0.75, 6.25, 11.27], [0.75, 9.03, 11.27], [6.46, 2.55, 12.18], [4.73, 7.64, 13.7], [0.29, 0.0, 14.62], [0.29, 5.1, 14.62], [3.68, 1.15, 14.62], [3.68, 3.94, 14.62], [2.63, 7.64, 15.54], [0.9, 2.55, 17.06], [3.24, 5.1, 17.98], [3.24, 0.0, 17.98], [6.63, 6.25, 17.98], [6.63, 9.04, 17.98], [5.58, 2.55, 18.9], [3.85, 7.64, 20.42], [6.19, 0.0, 21.34], [6.19, 5.1, 21.34], [2.8, 1.15, 21.34], [2.8, 3.94, 21.34], [1.75, 7.64, 22.26], [0.02, 2.55, 23.78], [2.44, 5.14, 24.63], [2.39, 10.13, 24.63], [5.82, 6.26, 24.62], [5.8, 9.05, 24.69], [4.77, 2.6, 25.8], [2.59, 7.58, 27.14], [5.0, 9.9, 28.0], [5.42, 5.76, 28.02], [5.16, 2.66, 29.53], [1.86, 5.05, 29.57], [1.71, 0.11, 29.52], [2.34, 4.17, 41.07], [3.71, 5.86, 40.8], [1.68, 6.72, 40.54], [0.34, 5.01, 39.47], [5.09, 5.86, 39.2], [3.06, 5.01, 38.94], [1.73, 6.72, 37.87], [6.48, 5.86, 37.6], [4.45, 6.72, 37.34], [3.11, 5.01, 36.27], [1.08, 5.86, 36.01], [2.45, 7.56, 35.74], [4.5, 6.72, 34.67], [2.47, 5.86, 34.41], [0.44, 6.72, 34.14], [2.49, 7.56, 33.07], [3.86, 5.86, 32.81], [1.83, 5.01, 32.54], [0.49, 6.72, 31.47], [5.24, 5.86, 31.21], [3.21, 6.72, 30.94], [2.34, 9.26, 41.07], [3.71, 0.77, 40.8], [1.68, 1.62, 40.54], [0.34, 10.11, 39.47], [5.09, 0.77, 39.2], [3.06, 10.11, 38.94], [1.73, 1.62, 37.87], [6.48, 0.77, 37.6], [4.45, 1.62, 37.34], [3.11, 10.11, 36.27], [1.08, 0.77, 36.01], [2.45, 2.47, 35.74], [4.5, 1.62, 34.67], [2.47, 0.77, 34.41], [0.44, 1.62, 34.14], [2.49, 2.47, 33.07], [3.86, 0.77, 32.81], [1.83, 10.11, 32.54], [0.49, 1.62, 31.47], [5.24, 0.77, 31.21], [3.21, 1.62, 30.94], [5.73, 6.72, 41.07], [0.32, 8.41, 40.8], [5.07, 9.26, 40.54], [3.73, 7.56, 39.47], [1.7, 8.41, 39.2], [6.45, 7.56, 38.94], [5.11, 9.26, 37.87], [3.09, 8.41, 37.6], [1.06, 9.26, 37.34], [6.5, 7.56, 36.27], [4.47, 8.41, 36.01], [5.84, 10.11, 35.74], [1.11, 9.26, 34.67], [5.86, 8.41, 34.41], [3.83, 9.26, 34.14], [5.88, 10.11, 33.07], [0.47, 8.41, 32.81], [5.22, 7.56, 32.54], [3.88, 9.26, 31.47], [1.85, 8.41, 31.21], [6.6, 9.26, 30.94], [5.73, 1.62, 41.07], [0.32, 3.32, 40.8], [5.07, 4.17, 40.54], [3.73, 2.47, 39.47], [1.7, 3.32, 39.2], [6.45, 2.47, 38.94], [5.11, 4.17, 37.87], [3.09, 3.32, 37.6], [1.06, 4.17, 37.34], [6.5, 2.47, 36.27], [4.47, 3.32, 36.01], [5.84, 5.01, 35.74], [1.11, 4.17, 34.67], [5.86, 3.32, 34.41], [3.83, 4.17, 34.14], [5.88, 5.01, 33.07], [0.47, 3.32, 32.81], [5.22, 2.47, 32.54], [3.88, 4.17, 31.47], [1.85, 3.32, 31.21], [6.6, 4.17, 30.94]], "relaxed_positions_A": [[5.68, 7.64, 6.93], [1.09, 10.14, 8.0], [1.09, 5.15, 8.0], [4.52, 1.15, 7.86], [4.52, 3.95, 7.86], [3.59, 7.65, 8.76], [1.75, 2.55, 10.31], [4.12, 5.08, 11.25], [4.13, 0.02, 11.25], [0.75, 6.25, 11.27], [0.75, 9.03, 11.27], [6.46, 2.55, 12.18], [4.73, 7.64, 13.7], [0.29, 0.0, 14.62], [0.29, 5.1, 14.62], [3.68, 1.15, 14.62], [3.68, 3.94, 14.62], [2.63, 7.64, 15.54], [0.9, 2.55, 17.06], [3.24, 5.1, 17.98], [3.24, 0.0, 17.98], [6.63, 6.25, 17.98], [6.63, 9.04, 17.98], [5.58, 2.55, 18.9], [3.85, 7.64, 20.42], [6.19, 0.0, 21.34], [6.19, 5.1, 21.34], [2.8, 1.15, 21.34], [2.8, 3.94, 21.34], [1.75, 7.64, 22.26], [0.02, 2.55, 23.78], [2.43, 5.12, 24.67], [2.4, 10.15, 24.66], [5.82, 6.27, 24.61], [5.8, 9.06, 24.68], [4.8, 2.62, 25.84], [2.58, 7.59, 27.02], [5.01, 9.91, 28.05], [5.4, 5.79, 28.05], [5.19, 2.69, 29.5], [1.9, 5.05, 29.56], [1.73, 0.01, 29.55], [2.36, 4.16, 41.09], [3.72, 5.86, 40.82], [1.69, 6.71, 40.56], [0.35, 5.01, 39.49], [5.1, 5.86, 39.22], [3.08, 5.01, 38.96], [1.74, 6.71, 37.89], [6.49, 5.86, 37.62], [4.46, 6.71, 37.36], [3.12, 5.01, 36.29], [1.1, 5.86, 36.02], [2.47, 7.57, 35.75], [4.5, 6.7, 34.67], [2.44, 5.86, 34.46], [0.45, 6.72, 34.13], [2.55, 7.53, 33.09], [3.94, 5.86, 32.77], [1.86, 5.06, 32.53], [0.5, 6.71, 31.37], [5.2, 5.87, 31.35], [3.24, 6.82, 30.95], [2.36, 9.26, 41.09], [3.72, 0.76, 40.82], [1.69, 1.62, 40.56], [0.35, 10.1, 39.49], [5.1, 0.76, 39.22], [3.08, 10.1, 38.96], [1.74, 1.62, 37.89], [6.49, 0.76, 37.62], [4.46, 1.62, 37.36], [3.12, 10.1, 36.29], [1.1, 0.76, 36.02], [2.46, 2.47, 35.75], [4.5, 1.61, 34.68], [2.44, 0.76, 34.45], [0.44, 1.63, 34.13], [2.53, 2.44, 33.1], [3.91, 0.75, 32.78], [1.83, 10.15, 32.54], [0.45, 1.64, 31.34], [5.15, 0.68, 31.34], [3.18, 1.68, 30.97], [5.75, 6.71, 41.09], [0.33, 8.41, 40.82], [5.08, 9.26, 40.56], [3.74, 7.56, 39.49], [1.72, 8.41, 39.22], [6.47, 7.56, 38.96], [5.13, 9.26, 37.89], [3.1, 8.41, 37.62], [1.07, 9.26, 37.36], [6.51, 7.56, 36.29], [4.49, 8.41, 36.02], [5.85, 10.11, 35.75], [1.11, 9.24, 34.68], [5.83, 8.39, 34.44], [3.84, 9.27, 34.13], [5.92, 10.08, 33.11], [0.54, 8.38, 32.76], [5.25, 7.6, 32.48], [3.82, 9.29, 31.38], [1.75, 8.37, 31.33], [6.49, 9.24, 31.0], [5.75, 1.62, 41.09], [0.33, 3.31, 40.82], [5.08, 4.16, 40.56], [3.74, 2.46, 39.49], [1.72, 3.31, 39.22], [6.47, 2.46, 38.96], [5.13, 4.16, 37.89], [3.1, 3.31, 37.62], [1.07, 4.16, 37.36], [6.51, 2.46, 36.29], [4.49, 3.31, 36.02], [5.85, 5.02, 35.75], [1.1, 4.15, 34.68], [5.82, 3.3, 34.45], [3.83, 4.18, 34.12], [5.93, 4.99, 33.12], [0.53, 3.3, 32.77], [5.24, 2.48, 32.51], [3.88, 4.2, 31.38], [1.76, 3.3, 31.33], [6.57, 4.26, 31.01]], "largest_force_eV_per_A": 0.059}, "notes_on_the_results": {"warnings": ["The joined cell has rearranged, moving an atom of Te in BaTe₂ by 3.9 Å, and another search could end elsewhere.", "The crystals have begun to react or mix, and the values include that. These atoms have lost at least half of their shortest bonds to their own crystal, and are bonded to the other: 1 Te of BaTe₂ (from Te to Fe) and 2 Te of BaTe₂ (from Te to B)."]}, "run_times": ["structure search with the learned potential PET-MAD and D3 (126 atoms): 220 s on 16 vCPUs (AMD EPYC).", "r²SCAN+rVV10 potentials and edges of a bulk crystal in our DFT code (6 atoms): 13 s on 16 vCPUs (Intel Xeon).", "HSE06 band edges of a bulk crystal in our DFT code (6 atoms): 25 s on 16 vCPUs (AMD EPYC).", "r²SCAN+rVV10 relaxation of a slab in our DFT code, 3 runs (42 to 126 atoms): 72 to 2,223 s each on 16 vCPUs (AMD EPYC, Intel Xeon).", "r²SCAN+rVV10 single point of a slab in our DFT code (126 atoms): 899 s on 60 vCPUs (Intel Xeon).", "r²SCAN+rVV10 single point of a slab in our DFT code, 2 runs (42 to 84 atoms): 69 to 268 s each on 16 vCPUs (AMD EPYC, Intel Xeon)."]}